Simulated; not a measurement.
{"formula": "Sc3RhGa5", "space_group": "Amm2", "property": "Bader charges", "method": {"name": "r²SCAN, with Bader's analysis of the density", "program": "our DFT code", "known_error": "In our tests on over 100 crystals, our DFT code's and VASP's mean charges of an element differed by 0.01 e in the median, and by about 0.3 e at most, in perchlorates, where our DFT code's match a calculation with all the electrons."}, "notes": ["Sites are numbered by element in the order of the structure's list, and are given only where an element's atoms differ by 0.05 e or more.", "A Bader charge is not an oxidation state: in a salt it's usually smaller, and in an alloy it also counts how the atoms share the space.", "Our own script averages the atoms' charges, and gives any maximum of the density on a bond between two like atoms of a non-metal or metalloid to those atoms.", "Electrons between the atoms, as in an electride, count as an atom's unless the density has a maximum there."], "structure": {"cell": {"a": 4.126, "b": 11.819, "c": 6.423}, "sites": [["Sc", "2a", 0, 0, 0], ["Sc", "4d", 0, 0.2139, 0.3352], ["Rh", "2b", 0.5, 0, 0.3143], ["Ga", "2a", 0, 0, 0.5331], ["Ga", "4e", 0.5, 0.1307, 0.65], ["Ga", "4e", 0.5, 0.1587, 0.0497]], "relaxed_in": "r²SCAN", "starting_structure": "a guess, made by putting other elements into another crystal's structure, and relaxing or resizing it with learned potentials"}, "values": {"mean_charges_e": {"Sc": 1.5, "Rh": -1.23, "Ga": -0.65}, "charges_of_unlike_sites_e": {"Sc1": 1.54, "Sc2": 1.48, "Ga1": -0.3, "Ga2": -0.43, "Ga3": -1.06}, "mean_basin_volumes_Å3": {"Sc": 11.9, "Rh": 21.1, "Ga": 20.0}}, "ground_state": {"method": "r²SCAN", "program": "our DFT code", "energy_above_hull_meV_per_atom": 63, "magnetic_order": "none"}, "notes_on_the_results": {"notes": ["The remaining notes are on the crystal's structure and ground state.", "The crystal lies 63 meV per atom above another structure of this formula, one built by analogy with a form of Lu₃CoGa₅, in space group P-62m."]}, "run_times": {"this_property": ["Our DFT code, r²SCAN single point with Bader charges (9 atoms, 576 k-points): 58 s on 4 vCPUs (Intel Xeon)."]}}